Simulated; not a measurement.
{"material": "amorphous Al₄₃Y₂₇Si₁₆Ta₁₄ oxide", "family": "silicate, aluminate and oxynitride glasses", "design": {"Al": 43, "Mg": 0, "Sr": 0, "La": 0, "Y": 27, "Sc": 0, "Ta": 14, "Ti": 0, "nitrogen": 0}, "nominal_atomic_percent": {"Al": 15.81, "Y": 9.93, "Si": 5.88, "Ta": 5.15, "O": 63.23}, "method": "One small cell of this glass, which a learned potential quenched from the melt. r²SCAN in the DFT code relaxed the atoms without spin, in a cell whose volume the potential had set, and HSE06 was run on the result. A gap lies between a cell's highest filled and lowest empty levels at Γ, so tail and defect states count. The formation energy is from the elements' crystals and O₂ and N₂ molecules, with no correction. The quench is many orders of magnitude faster than any real melt's, and the glass has no hydrogen or pores, so a deposited film may be denser or lighter. This composition may crystallise or unmix when it is really melted.", "check_against_measurements": "None of these values has been checked against measurements.", "atoms_in_the_cell": {"Al": 12, "O": 50, "Si": 5, "Ta": 4, "Y": 8}, "shows_crystalline_order": false, "formation_energy_ev_per_atom": -3.255, "r2scan_gap_ev": 4.312, "hse06_gap_ev": 5.468, "relaxation": {"converged": true, "steps": 7, "energy_change_ev": -0.163, "largest_force_left_ev_per_angstrom": 0.046}, "structure_from_the_learned_potential": {"cubic_cell_side_angstrom": 10.104, "positions_angstrom": {"Al": [[9.669, 3.171, 8.845], [5.964, 2.146, 2.564], [9.144, 5.553, 6.056], [7.869, 7.783, 8.369], [4.6, 10.043, 4.142], [7.791, 1.464, 10.076], [2.869, 2.077, 2.396], [8.602, 8.397, 4.2], [3.132, 5.871, 7.207], [1.055, 3.539, 6.346], [7.506, 0.715, 4.911], [2.361, 1.511, 8.778]], "O": [[1.106, 1.975, 5.449], [8.484, 9.454, 8.191], [4.824, 5.459, 6.582], [4.487, 1.668, 1.701], [1.412, 6.467, 6.971], [6.295, 8.469, 7.732], [2.689, 4.351, 6.171], [3.1, 3.405, 3.655], [2.946, 0.001, 7.983], [3.297, 8.08, 1.439], [0.446, 4.738, 4.93], [7.822, 2.969, 8.868], [8.074, 9.921, 0.806], [5.841, 8.546, 1.206], [3.068, 0.671, 3.64], [9.739, 4.561, 10.076], [9.448, 7.12, 5.011], [3.581, 7.659, 6.84], [6.29, 0.739, 9.06], [7.642, 4.941, 5.288], [9.575, 1.703, 9.971], [2.373, 3.364, 1.161], [3.894, 5.533, 1.395], [9.784, 4.268, 7.288], [8.576, 4.318, 2.796], [7.103, 2.411, 1.292], [9.335, 10.071, 4.394], [5.536, 4.32, 9.696], [7.186, 8.92, 5.066], [1.169, 2.569, 8.078], [6.986, 0.977, 6.617], [2.267, 0.677, 0.271], [3.833, 2.51, 8.978], [6.446, 6.132, 1.943], [6.071, 0.823, 3.735], [5.062, 2.803, 5.886], [4.759, 8.351, 3.702], [7.889, 7.341, 10.071], [2.804, 5.402, 8.916], [1.145, 8.908, 2.834], [4.477, 9.774, 5.863], [8.705, 6.552, 7.55], [1.868, 9.227, 5.592], [0.853, 7.864, 0.417], [1.498, 6.337, 2.644], [1.001, 1.676, 2.677], [4.479, 5.966, 4.062], [8.281, 8.065, 2.532], [8.094, 2.352, 4.492], [6.036, 3.668, 3.535]], "Si": [[7.002, 9.993, 7.788], [7.645, 3.845, 4.081], [1.719, 7.731, 1.798], [7.497, 8.414, 1.178], [3.163, 9.241, 6.643]], "Ta": [[4.279, 4.176, 4.945], [4.848, 6.927, 2.308], [3.672, 4.233, 0.016], [1.121, 0.546, 4.312]], "Y": [[5.586, 7.477, 5.705], [7.546, 4.621, 0.741], [0.28, 0.085, 0.992], [5.859, 2.879, 7.887], [1.432, 6.947, 4.878], [0.692, 4.176, 2.752], [4.328, 10.014, 0.311], [0.443, 6.22, 8.905]]}}, "structure_relaxed_by_dft": {"cubic_cell_side_angstrom": 10.104, "positions_angstrom": {"Al": [[9.672, 3.16, 8.83], [5.975, 2.119, 2.558], [9.143, 5.546, 6.053], [7.844, 7.796, 8.366], [4.6, 10.044, 4.143], [7.817, 1.446, 10.074], [2.884, 2.072, 2.408], [8.587, 8.408, 4.192], [3.087, 5.866, 7.193], [1.033, 3.552, 6.336], [7.492, 0.721, 4.937], [2.37, 1.528, 8.771]], "O": [[1.051, 1.981, 5.424], [8.459, 9.458, 8.192], [4.775, 5.463, 6.579], [4.498, 1.617, 1.703], [1.371, 6.467, 6.961], [6.269, 8.464, 7.74], [2.671, 4.339, 6.176], [3.083, 3.419, 3.672], [2.996, 0.005, 8.008], [3.298, 8.115, 1.429], [0.426, 4.743, 4.914], [7.828, 2.953, 8.884], [8.103, 9.92, 0.806], [5.865, 8.531, 1.213], [3.065, 0.679, 3.662], [9.737, 4.558, 10.068], [9.433, 7.136, 5.02], [3.55, 7.666, 6.84], [6.282, 0.719, 9.084], [7.642, 4.95, 5.264], [9.606, 1.705, 9.976], [2.439, 3.365, 1.159], [3.924, 5.587, 1.317], [9.767, 4.263, 7.279], [8.594, 4.278, 2.792], [7.118, 2.384, 1.292], [9.346, 10.072, 4.369], [5.54, 4.317, 9.695], [7.201, 8.939, 5.095], [1.165, 2.555, 8.045], [6.968, 0.991, 6.646], [2.271, 0.689, 0.256], [3.825, 2.548, 8.933], [6.451, 6.104, 1.963], [6.076, 0.825, 3.754], [5.075, 2.814, 5.865], [4.763, 8.357, 3.709], [7.923, 7.355, 10.063], [2.747, 5.385, 8.9], [1.167, 8.866, 2.892], [4.494, 9.761, 5.872], [8.667, 6.544, 7.554], [1.872, 9.285, 5.627], [0.848, 7.887, 0.441], [1.543, 6.323, 2.624], [1.019, 1.675, 2.677], [4.551, 5.953, 4.036], [8.284, 8.066, 2.531], [8.094, 2.358, 4.546], [6.053, 3.653, 3.507]], "Si": [[6.978, 9.986, 7.8], [7.643, 3.833, 4.079], [1.731, 7.731, 1.802], [7.524, 8.424, 1.169], [3.177, 9.253, 6.657]], "Ta": [[4.272, 4.177, 4.974], [4.872, 6.912, 2.31], [3.679, 4.254, 10.089], [1.112, 0.549, 4.324]], "Y": [[5.535, 7.486, 5.686], [7.562, 4.56, 0.753], [0.295, 0.102, 1.017], [5.855, 2.851, 7.894], [1.396, 7.009, 4.848], [0.708, 4.186, 2.758], [4.323, 9.965, 0.296], [0.389, 6.246, 8.912]]}}, "run_times": ["a learned potential's quench at 7 K/ps in LAMMPS, 4 melts to a run, 4 runs (397 to 402 atoms): 2,937 to 3,969 s each on 4 vCPUs (AMD EPYC, Intel Xeon).", "a learned potential's quench of 6 small cells in LAMMPS (79 atoms): 187 s on 4 vCPUs (AMD EPYC).", "r²SCAN relaxation, 6 runs (79 to 81 atoms): 34 to 98 s each on 16 vCPUs (Intel Xeon).", "r²SCAN single point, 6 runs (79 to 81 atoms): 11 to 17 s each on 16 vCPUs (Intel Xeon).", "HSE06 single point, 6 runs (79 to 81 atoms): 19 to 41 s each on 16 vCPUs (Intel Xeon)."]}